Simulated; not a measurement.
{"formula": "Au5Si2Te7", "space_group": "C2", "property": "Bader charges", "method": {"name": "r²SCAN+rVV10, with Bader's analysis of the density", "program": "our DFT code", "known_error": "In our tests on over 100 crystals, our DFT code's and VASP's mean charges of an element differed by 0.01 e in the median, and by about 0.3 e at most, in perchlorates, where our DFT code's match a calculation with all the electrons."}, "notes": ["Sites are numbered by element in the order of the structure's list, and are given only where an element's atoms differ by 0.05 e or more.", "A Bader charge is not an oxidation state: in a salt it's usually smaller, and in an alloy it also counts how the atoms share the space.", "Our own script averages the atoms' charges, and gives any maximum of the density on a bond between two like atoms of a non-metal or metalloid to those atoms.", "Electrons between the atoms, as in an electride, count as an atom's unless the density has a maximum there.", "The values leave out spin–orbit coupling."], "caution": "The crystal's structure or ground state is in some doubt; see the notes after the results.", "values": {"mean_charges_e": {"Au": -0.25, "Si": 0.7, "Te": -0.02}, "charges_of_unlike_sites_e": {"Te1": -0.14, "Te2": 0.01, "Te3": -0.01, "Te4": -0.01}, "mean_basin_volumes_Å3": {"Au": 28.3, "Si": 18.1, "Te": 32.6}}, "structure": {"cell": {"a": 13.594, "b": 6.287, "c": 9.602, "beta": 98.26}, "sites": [["Au", "2a", 0, 0, 0], ["Au", "4c", 0.1406, 0.0393, 0.4366], ["Au", "4c", 0.202, 0.5342, 0.1381], ["Si", "4c", 0.0729, 0.512, 0.7141], ["Te", "2b", 0, 0.7547, 0.5], ["Te", "4c", 0.0631, 0.276, 0.2142], ["Te", "4c", 0.1444, 0.7684, 0.9086], ["Te", "4c", 0.216, 0.2912, 0.6497]], "relaxed_in": "r²SCAN+rVV10", "starting_structure": "a guess, made by putting other elements into a known structure and scaling its cell"}, "ground_state": {"method": "r²SCAN+rVV10", "program": "our DFT code", "energy_above_hull_meV_per_atom": 95, "magnetic_order": "none"}, "notes_on_the_results": {"notes": ["The remaining notes are on the crystal's structure and ground state.", "The crystal's relaxation moved far from the starting structure."]}, "run_times": {"this_property": ["Our DFT code, r²SCAN+rVV10 single point with Bader charges (14 atoms, 240 k-points): 51 s on 16 vCPUs (Intel Xeon)."]}}